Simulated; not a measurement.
{"formula": "SrCaAs2O7", "space_group": "P-1", "property": "band gap", "method": {"name": "HSE06, without phonons or spin–orbit coupling, but for the values that name the coupling", "program": "dft"}, "notes": ["HSE06's band edges were sought on its k-mesh, at points where the ground state's bands lie at or near their edges, and where its own levels pointed to a narrower gap. So a place that symmetry doesn't fix is usually taken from those bands, and is only rough.", "Coordinates of k are in the reciprocal axes of the conventional cell."], "values": {"band_gap_eV": 5.7, "gap_type": "indirect", "valence_top_at": "near k = (−0.43, 0.1, 0.08)", "conduction_bottom_at": "Γ", "least_direct_gap_eV": 5.75, "least_direct_gap_at": "Γ", "band_gap_with_spin_orbit_eV": 5.7}, "structure": {"cell": {"a": 5.889, "b": 7.173, "c": 7.551, "alpha": 101.58, "beta": 90.12, "gamma": 98.6}, "sites": [["Sr", "2i", 0.1839, 0.2727, 0.4383], ["Ca", "2i", 0.186, 0.1734, 0.9], ["As", "2i", 0.2939, 0.6725, 0.8793], ["As", "2i", 0.3156, 0.7773, 0.3204], ["O", "2i", 0.0965, 0.82, 0.8732], ["O", "2i", 0.1081, 0.9141, 0.3217], ["O", "2i", 0.212, 0.4489, 0.7672], ["O", "2i", 0.2567, 0.6302, 0.4643], ["O", "2i", 0.292, 0.6241, 0.1018], ["O", "2i", 0.4147, 0.1096, 0.6584], ["O", "2i", 0.4385, 0.2263, 0.1494]], "relaxed_in": "r²SCAN", "starting_structure": "a guess, made by putting other elements into another crystal's structure, and relaxing or resizing it with learned potentials"}, "ground_state": {"method": "r²SCAN", "program": "dft", "energy_above_hull_meV_per_atom": 0, "band_gap_eV": 4.49, "magnetic_order": "none"}, "notes_on_the_results": {"notes": ["Spin–orbit coupling doesn't change the gap in r²SCAN on this structure, and so is taken not to change HSE06's."], "on_the_method": {"known_error": "In our tests on crystals other than halides to which it gave 4 to 6 eV, HSE06 missed 14 measured band gaps by 0.4 eV on average, nearly always too narrow, and 28 edges of absorption by as much, either way."}}, "run_times": {"this_property": ["HSE06 single point with band energies (22 atoms, 24 k-points, bands at 5 k-points): 33 s on 16 vCPUs (AMD EPYC).", "r²SCAN+SOC single point with band energies (22 atoms, 36 k-points, with a search for the band edges over many further k-points): 26 s on 16 vCPUs (AMD EPYC).", "Together these used 16 vCPU-minutes.", "Of these, the runs added for a study of the band edges with spin–orbit coupling (methods run: r²SCAN+SOC) used 6.9 vCPU-minutes.", "A calculation may also rest on runs that weren't added for it."]}}